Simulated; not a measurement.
{"material": "Pm-3m YMg(110) on P-4m2 Si₃Ge(112) [diamond structure (110)]", "family": "metals on semiconductors and insulators", "design": {"substrate": "Si3Ge", "film": "YMg", "fit": 1}, "method": "One abrupt interface between two stoichiometric slabs in vacuum, at 0 K, with the film strained to the substrate. Indices are on the axes of each space group's standard setting. Each crystal was relaxed beforehand in r²SCAN+rVV10 in VASP. The learned potential PET-MAD ranked its faces and endings, and with D3 chose the arrangement, and but for magnetic metals and some other magnets set the film's thinning and inner displacements and each slab's far face, which DFT holds as they are. r²SCAN+rVV10 in our DFT code (PAW, 480 eV, dipole correction) relaxed up to 6 Å on each side of the interface, and the same atoms of each slab alone, for up to three pairs of endings. The values are those of the pair with the highest work of separation less the cost of its two cuts, which is the potential's less what the bare slabs gain in DFT. Band edges are those of the unstrained bulk crystals in HSE06, plus any spin–orbit shift from r²SCAN in VASP, lined up by the atoms' potentials in each slab's middle, and followed to the interface along any field there.", "check_against_measurements": {"summary": "The barriers were compared with published measurements on 249 pairs, whatever face was measured and with a pair's two barriers related by its measured gap, and were 0.45 eV off for electrons and 0.53 for holes (root mean square), with the largest misses on wide gaps. Their differences between two substrates under one metal beat predicting none, though for electrons only narrowly without the gaps of over 5 eV, but those between two metals on one substrate didn't: they were 0.44 eV off against 0.38, though 70% of those measured at 0.2 eV or more had the right sign. The works were compared with those of 62 pairs, mostly from liquid drops on ceramics or glass and then raised by 28% (the median by which the solid metals' calculated surface energies exceed their liquids' measured surface tensions), and were 0.76 J/m² too high on average, most of all on nitrides, SiC and diamond, and their differences were worse than predicting none (1.04 against 0.54 J/m²). The dipole is unchecked. Where two metals' barriers were calculated to differ by 0.65 eV or more, the measured difference was typically a third of that, so a ranking of metals is the calculation's, and may not hold in real contacts. The 25 electron barriers that were calculated at 0.6 eV or less, with 1.5 eV or more for holes, were 0.5 eV too low on average. About a fifth of the library was added after this comparison: most of its magnets, ordered alloys and semimetals, every crystal of over 24 atoms, and those with Pr, Nd or a noble gas. Eleven electron barriers with those metals, seven of them Cr's, were then 0.77 eV off, or 0.43 without Cr on BN, which was 2.2 eV too low. Three more were stopped unfinished.", "properties": {"electron barrier": {"bar": "missed, with an error in a change of substrate of 0.63 eV, against a bar of 0.40 and 1.31 for predicting no change", "least_change_taken_as_resolved": "0.65 eV"}, "hole barrier": {"bar": "missed, with an error in a change of substrate of 0.80 eV, against a bar of 0.40 and 1.71 for predicting no change", "least_change_taken_as_resolved": "0.8 eV"}}, "failed": {"a barrier's change between two metals on one substrate": "an error of 0.44 eV, against a bar of 0.40 and 0.38 for predicting no change", "work of separation": "an error in a change of 1.04 J/m², against a bar of 0.45 and 0.54 for predicting no change"}}, "known_limit": "Against measurements of liquid metals on crystals with a gap, this method's works of separation did worse than predicting no change. They are those of ideal, clean faces, and can be many times the measured ones, above all on diamond, SiC and nitrides.", "warnings": ["Si₃Ge is a small ordered cell, which stands for a crystal whose mixed atoms are usually disordered. Its gap and band edges may differ from a random one's by a few tenths of an eV.", "Nothing tests how far the two crystals would react in time, or whether this interface could be grown. Other faces, endings or oxygen contents can give very different values."], "caution": "Some of these results are doubtful; see the notes after them.", "substrate": {"formula": "Si3Ge", "space_group": "P-4m2", "lattice_lengths_A": [3.868, 3.868, 5.496], "face": "(112)", "cells_in_the_ending": 1, "outer_planes_before_relaxing": "Si₃Ge, Si₃Ge at 2.0 Å", "on_the_relaxed_bare_face": "each element's outermost atom lies at a depth of 0.0 Å for Ge and 0.3 Å for Si", "hse06_gap_eV": 0.82, "r2scan_rvv10_gap_without_spin_orbit_coupling_eV": 0.47, "spin_orbit_coupling_included": true, "bare_ionisation_energy_eV": 5.25, "bare_electron_affinity_eV": 4.42}, "film": {"formula": "YMg", "space_group": "Pm-3m", "lattice_lengths_A": [3.802, 3.802, 3.802], "face": "(110)", "cells_in_the_ending": 1, "outer_planes_before_relaxing": "YMg, YMg at 2.7 Å", "on_the_relaxed_bare_face": "each element's outermost atom lies at a depth of 0.0 Å for Mg and 0.2 Å for Y", "note": "The lattice lengths are the unstrained crystal's, and the bare levels the strained film's.", "bare_work_function_eV": 3.67}, "fit": "2 cells of YMg(110) on 1 of Si₃Ge(112), with [1-10] along [1-10], in 42.4 Å² and 72 atoms; the film is strained by +2.0% and +1.7% in the plane and −0.7% along its normal", "values": {"electron_barrier_eV": 0.28, "hole_barrier_eV": 0.55, "work_of_separation_J_per_m2": 2.99, "shortest_distance_across_A": 2.73, "interface_dipole_eV": -1.03}, "standard_errors": {}, "definitions": {"electron_barrier_eV": "The substrate's conduction edge less the Fermi level.", "hole_barrier_eV": "The Fermi level less the substrate's valence edge.", "work_of_separation_J_per_m2": "The energy to part the interface into two relaxed slabs, with the film still strained.", "shortest_distance_across_A": "The shortest distance between an atom of the substrate and one of the film.", "interface_dipole_eV": "How far joining raises the film's levels against the substrate's, from where a common vacuum level puts them."}, "search": ["the learned potential PET-MAD, with D3's dispersion, relaxed 32 placings, and has a work of separation of 2.98 J/m² for this one", "Si₃Ge ends, before relaxing and in one cell of its face, in Si₃Ge, Si₃Ge at 2.0 Å", "YMg ends, before relaxing and in one cell of its face, in YMg, YMg at 2.7 Å", "Si₃Ge's indices are on its ordered cell's axes, and its (112) is the (110) face of its parent diamond structure", "the far face of Si₃Ge, away from the interface, is capped with hydrogen, which the count of atoms includes"], "other_endings": [], "bonding": "shortest distance across 2.73 Å (Mg–Si, the film's atom first); contacts within 1.17 times their covalent radii and 0.7 Å of both atoms' shortest: Mg–Si 11.8 per nm² at 2.73–2.87 Å, Mg–Ge 2.4 per nm² at 2.73 Å, Y–Ge 4.7 per nm² at 2.98 Å, Y–Si 14.1 per nm² at 2.99–3.32 Å", "structure": {"cell_A": [[5.47, 0.0, 0.0], [0.0, 7.754, 0.0], [0.0, 0.0, 50.4]], "symbols": "Si Ge Si Si Si Ge Si Si Si Ge Si Si Si Ge Si Si Si Ge Si Si Si Ge Si Si Si Ge Si Si Si Ge Si Si Si Ge Si Si Si Ge Si Si Si Ge Si Si Si Ge Si Si H H H H Y Mg Y Mg Y Mg Y Mg Y Mg Y Mg Y Mg Y Mg Y Mg Y Mg", "substrate_atoms": 52, "positions_from_the_learned_potential_A": [[1.41, 3.8, 8.82], [2.72, 5.78, 8.83], [2.72, 1.87, 8.85], [1.35, 7.72, 8.85], [4.11, 1.85, 10.74], [0.01, 3.82, 10.75], [5.47, 7.69, 10.77], [4.1, 5.77, 10.77], [1.37, 7.66, 12.67], [2.73, 1.87, 12.69], [2.74, 5.75, 12.69], [1.37, 3.84, 12.71], [4.1, 5.72, 14.61], [0.0, 7.68, 14.63], [0.0, 3.8, 14.63], [4.1, 1.89, 14.65], [1.37, 3.79, 16.55], [2.74, 5.75, 16.56], [2.74, 1.88, 16.56], [1.37, 7.71, 16.58], [4.1, 1.86, 18.48], [0.0, 3.82, 18.5], [0.0, 7.7, 18.5], [4.1, 5.78, 18.52], [1.37, 7.69, 20.42], [2.74, 1.89, 20.44], [2.74, 5.77, 20.44], [1.37, 3.85, 20.46], [4.1, 5.76, 22.36], [0.0, 7.72, 22.38], [0.0, 3.84, 22.38], [4.1, 1.92, 22.4], [1.37, 3.83, 24.3], [2.74, 5.79, 24.32], [2.74, 1.91, 24.32], [1.37, 7.75, 24.34], [4.1, 1.88, 26.24], [5.47, 3.84, 26.25], [5.46, 7.72, 26.23], [4.1, 5.8, 26.29], [1.36, 7.69, 28.14], [2.74, 1.9, 28.22], [2.74, 5.78, 28.22], [1.36, 3.87, 28.22], [3.95, 5.75, 30.28], [0.05, 7.7, 30.11], [5.45, 3.84, 30.1], [3.99, 1.92, 30.31], [0.53, 3.8, 7.61], [3.62, 5.8, 7.59], [3.58, 1.84, 7.62], [0.48, 7.72, 7.64], [1.3, 1.89, 42.65], [4.03, 3.83, 42.81], [4.03, 1.89, 40.17], [1.3, 3.83, 40.1], [1.29, 1.89, 37.48], [4.03, 3.83, 37.48], [4.03, 1.89, 34.93], [1.3, 3.82, 34.69], [1.34, 1.92, 31.94], [4.03, 3.84, 32.39], [1.3, 5.77, 42.65], [4.03, 7.71, 42.81], [4.03, 5.77, 40.17], [1.3, 7.7, 40.1], [1.29, 5.77, 37.48], [4.03, 7.7, 37.48], [4.03, 5.77, 34.93], [1.3, 7.7, 34.67], [1.33, 5.74, 31.95], [4.01, 7.69, 32.37]], "relaxed_positions_A": [[1.41, 3.8, 8.82], [2.72, 5.78, 8.83], [2.72, 1.87, 8.85], [1.35, 7.72, 8.85], [4.11, 1.85, 10.74], [0.01, 3.82, 10.75], [5.47, 7.69, 10.77], [4.1, 5.77, 10.77], [1.37, 7.66, 12.67], [2.73, 1.87, 12.69], [2.74, 5.75, 12.69], [1.37, 3.84, 12.71], [4.1, 5.72, 14.61], [0.0, 7.68, 14.63], [0.0, 3.8, 14.63], [4.1, 1.89, 14.65], [1.37, 3.79, 16.55], [2.74, 5.75, 16.56], [2.74, 1.88, 16.56], [1.37, 7.71, 16.58], [4.1, 1.86, 18.48], [0.0, 3.82, 18.5], [0.0, 7.7, 18.5], [4.1, 5.78, 18.52], [1.37, 7.69, 20.42], [2.74, 1.89, 20.44], [2.74, 5.77, 20.44], [1.37, 3.85, 20.46], [4.1, 5.76, 22.36], [0.0, 7.72, 22.38], [0.0, 3.84, 22.38], [4.1, 1.92, 22.4], [1.37, 3.83, 24.3], [2.74, 5.79, 24.32], [2.74, 1.91, 24.32], [1.37, 7.75, 24.34], [4.1, 1.89, 26.25], [5.47, 3.84, 26.25], [5.46, 7.72, 26.24], [4.1, 5.8, 26.29], [1.35, 7.69, 28.15], [2.73, 1.9, 28.23], [2.74, 5.78, 28.23], [1.35, 3.87, 28.2], [3.94, 5.75, 30.3], [0.06, 7.7, 30.13], [5.47, 3.85, 30.11], [3.97, 1.92, 30.32], [0.53, 3.8, 7.61], [3.62, 5.8, 7.59], [3.58, 1.84, 7.62], [0.48, 7.72, 7.64], [1.32, 1.89, 42.71], [4.06, 3.83, 42.86], [4.05, 1.89, 40.23], [1.33, 3.83, 40.15], [1.32, 1.89, 37.54], [4.05, 3.83, 37.54], [4.03, 1.89, 34.97], [1.3, 3.83, 34.76], [1.32, 1.92, 31.98], [4.01, 3.84, 32.41], [1.32, 5.77, 42.71], [4.06, 7.71, 42.86], [4.05, 5.77, 40.23], [1.33, 7.71, 40.15], [1.32, 5.77, 37.54], [4.05, 7.71, 37.54], [4.04, 5.77, 34.98], [1.3, 7.71, 34.74], [1.32, 5.75, 32.0], [4.0, 7.7, 32.4]], "largest_force_eV_per_A": 0.037}, "notes_on_the_results": {"warnings": ["Alone, the slab of Si₃Ge has states deep in its gap, as a face that isn't fully reconstructed does. Its bare levels, the dipole and the work may therefore be far from a real surface's, and so may the line-up where the crystals hardly bond."]}, "run_times": ["structure search with the learned potential PET-MAD and D3 (72 atoms): 187 s on 16 vCPUs (AMD EPYC).", "r²SCAN+rVV10 potentials and edges of a bulk crystal in our DFT code (4 atoms): 4 s on 16 vCPUs (AMD EPYC).", "HSE06 band edges of a bulk crystal in our DFT code (4 atoms): 7 s on 16 vCPUs (AMD EPYC).", "r²SCAN+rVV10 relaxation of a slab in our DFT code, 3 runs (20 to 72 atoms): 86 to 95 s each on 16 vCPUs (AMD EPYC, Intel Xeon).", "r²SCAN+rVV10 single point of a slab in our DFT code, 3 runs (20 to 72 atoms): 29 to 78 s each on 16 vCPUs (AMD EPYC)."]}